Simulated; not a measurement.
{"title": "Electromigration barriers: the divacancy in Al5W", "crystal": {"formula": "Al5W", "structure": "space group P6_322", "space group": "P6_322 (182)", "r²SCAN conventional cell's edges in Å, and its angles": [4.869, 4.869, 8.834, 90.0, 90.0, 120.0]}, "method": "Plane-wave PAW DFT in our DFT code, in a periodic cell of 216 sites, at the perfect crystal's lattice at 0 K, with no spin–orbit coupling or zero-point energy. The learned potential PET-MAD proposed the starting structures, and gives none of the values. Structures and vibrations are r²SCAN's, without spin, with 0.25 eV of Gaussian smearing and k-points about 0.25 Å⁻¹ apart. Energies are single points on an interpolated mesh that is three times as fine, extrapolated from 0.15 eV of smearing to none, each with a search for lower electronic and magnetic states at 0.36 Å⁻¹. PBEsol and RPBE take those structures, scaled to their own volumes of the crystal. The smooth cutoff's middle is 360 eV in r²SCAN and 360 eV in the others. Each energy is corrected to zero pressure, by r²SCAN's stress and bulk modulus. The vibrations of form 2 were run separately, in 32 minutes on an H100, and aren't among its listed runs.", "lab_check": "This method missed its lab check. The main method differed from the measured values of 12 energies of vacancies' formation and migration by 12% on average; 5 elements' activation energies of self-diffusion by 3% on average; 5 elements' diffusion coefficients at high temperatures by a factor of 6.9 on average (all too low); 7 tracers' activation energies in compounds by 27% on average (5 too high); and 4 tracers' diffusion coefficients in compounds by a factor of 110 on average (all too low). Those are in Al, Co, Cu, Mo, MoSi2, Ni2Si, Ni3Al, NiAl, TiAl and W, and we found no firm value for Ru, Rh or Ir. Only the compounds' tracers were outside our limits. Compounds were taken as exactly stoichiometric, though a slight excess of one element can move their energies by more than these misses.", "our_tests": "In r²SCAN, in five or six crystals of high symmetry, cells of over twice the size moved 24 single defects' formation energies by 2% on average (0.13 eV at most), and 10 vacancies' barriers by 2% (0.08 eV). One of those cells' 9 searches for an interstitial missed its lowest form, by 0.2 eV. Denser k-points moved such energies by under 1% on average, and prefactors by up to threefold. A second search, on another potential, repeated 20 of 20 defects' barriers, and VASP's single points differed on 13 by under 1% on average (0.04 eV at most). A search can still miss a lower form or route. ", "about": "As this defect travels it carries 1 Al atom the other way and 1 W atom the other way. A migration barrier is the highest saddle of the lowest route found on which the defect advances without end, over the lowest form that has the same atoms, which needn't lie on that route. How much it carries depends on its number too, so the activation energy adds its formation energy, with atoms taken from or given to the bulk. That is an effective energy at 300 °C, with the chemical potentials that the bulk's single defects set at the exact composition. Rates are from classical harmonic transition-state theory, with the forms in equilibrium with each other, and are poor for barriers under about 0.15 eV. All methods use r²SCAN's vibrations of all the free atoms, in which any mode under 1.0 THz counts as that, but for a saddle's unstable one. Diffusion is that of a walk on the listed hops. A hop with no prefactor of its own takes that of r²SCAN's limiting one, and a form with no vibrations of its own takes the entropy of r²SCAN's lowest. The walk's count of parallel paths can be threefold off. The temperatures stand for a working chip, an accelerated test and the hottest step in making its wiring, at zero pressure. The current's force isn't calculated here. Lengths are in Å, volumes in Å³, charges in e and moments in μB. Directions have three indices. Bader charges are rough, and are left out where the program found their basins unstable.", "search": {"about": "The potential tried hops of near atoms of either element into an empty site, and of two in a chain where one alone fell back. The defect had to stay within about 5 Å across, with at most three further misplaced atoms or empty sites. It sought no saddle over 7 eV. r²SCAN screened the likely hops by single points, and refined the lowest routes by climbing-image elastic bands.", "on the potential": {"forms": 82, "elastic bands": 423}, "in r²SCAN": {"single points": 17, "relaxations": 6, "elastic bands": 4}}, "effective formation energy of its lowest form, eV": {"r²SCAN": 3.14, "PBEsol": 3.22, "RPBE": 2.78, "spread": "0.44 eV, or 14% of their mean size"}, "binding energy of form 1 against its parts far apart (Al vacancy and W vacancy), in eV, positive if bound": {"r²SCAN": 0.38, "PBEsol": 0.31, "RPBE": 0.32}, "supercell": [[7.3038, -12.6506, 0.0], [-7.3038, -12.6506, 0.0], [0.0, 0.0, -17.6674]], "perfect crystal, in r²SCAN": {"Al": {}, "W": {}}, "forms, with energies over each method's lowest": [{"form": 1, "energy, eV": {"r²SCAN": 0.0, "PBEsol": 0.0, "RPBE": 0.0}, "in r²SCAN": {"parts": [{"part": "Al vacancy", "site's multiplicity and symmetry": "2, 3.2", "neighbours": {"Al": "4 at 2.64, 3 at 2.72, 2 at 2.80", "W": "2 at 2.91"}, "neighbours in the perfect cell": {"Al": "6 at 2.75, 3 at 2.81", "W": "3 at 2.81"}}, {"part": "W vacancy", "neighbours": {"Al": "6 at 2.70, 3 at 2.84, 2 at 2.87"}, "neighbours in the perfect cell": {"Al": "6 at 2.74, 6 at 2.81"}}], "the parts' distances from each other": [2.81], "structure": {"elements, in order": "Al179W35", "positions": [[0.0085, -16.8635, -6.5874], [-0.0687, -14.0647, -2.2046], [2.4238, -15.4739, -6.5813], [0.8213, -15.4503, -8.8256], [-0.7455, -15.4763, -4.3209], [1.6457, -16.8758, -4.3708], [3.2256, -16.8647, -8.8319], [-1.6165, -14.0701, -8.8356], [1.5866, -14.1366, -4.3916], [0.001, -16.8667, -11.0421], [0.0077, -16.862, -15.4967], [0.0015, -14.0592, -11.0418], [2.4187, -15.4649, -15.503], [0.8158, -15.4378, -0.0458], [-0.8192, -15.4548, -13.2527], [1.6379, -16.8646, -13.2587], [3.1583, -16.8588, -0.025], [-1.6214, -14.0858, 0.011], [1.6151, -14.0752, -13.2525], [-2.444, -12.6442, -2.2087], [-2.4353, -12.6457, -6.628], [-2.4334, -9.8387, -2.2085], [-0.0031, -11.2386, -6.6314], [-1.6145, -11.2287, -8.8366], [-3.2543, -11.2201, -4.4188], [-0.7946, -12.6537, -4.4287], [0.7948, -12.6492, -8.8366], [-4.0493, -9.8529, -8.8352], [-0.8216, -9.8448, -4.4171], [-2.4356, -12.6517, -11.0436], [-2.4357, -12.6507, -15.459], [-2.4322, -9.8379, -11.0422], [0.0062, -11.2539, -15.4628], [-1.6051, -11.2402, 0.0009], [-3.2538, -11.2307, -13.2491], [-0.7971, -12.6492, -13.2459], [0.8058, -12.7169, -0.0193], [-4.0403, -9.8588, 0.0017], [-0.8147, -9.8562, -13.252], [-4.8683, -8.4452, -2.2084], [-4.8699, -8.4345, -6.6252], [2.3929, -18.3286, -2.2123], [-2.4394, -7.018, -6.6216], [-4.0493, -7.0161, -8.8385], [1.5981, -19.6623, -4.428], [-3.233, -8.4206, -4.4179], [-1.6395, -8.4277, -8.8324], [0.8137, -18.2832, -8.8316], [-3.3066, -5.5943, -4.3977], [-4.8706, -8.4338, -11.0407], [-4.8654, -8.4367, -15.4563], [2.4327, -18.2701, -11.0425], [-2.4307, -7.0339, -15.453], [-4.0518, -7.0117, 0.0118], [1.6142, -19.6661, -13.2488], [-3.2279, -8.4343, -13.2477], [-1.6329, -8.4397, -0.0001], [0.8321, -18.2087, -0.0958], [-3.2534, -5.6375, -13.2478], [2.4233, -12.6206, -2.2105], [2.4237, -12.6664, -6.6221], [2.4344, -9.8362, -2.2084], [4.8608, -11.2546, -6.6211], [3.2548, -11.237, -8.8294], [1.6001, -11.2187, -4.4262], [4.0473, -12.7077, -4.4016], [5.6632, -12.6503, -8.8358], [0.8195, -9.8518, -8.8345], [4.0386, -9.8704, -4.4172], [2.4351, -12.6518, -11.0412], [2.4377, -12.6594, -15.4595], [2.4367, -9.8389, -11.0424], [4.87, -11.2354, -15.4537], [3.2636, -11.2168, 0.0087], [1.615, -11.2343, -13.2526], [4.0745, -12.6458, -13.2489], [5.6549, -12.6431, 0.0132], [0.8263, -9.8705, 0.0], [4.0524, -9.8473, -13.253], [0.0035, -8.4316, -2.2085], [-0.002, -8.4272, -6.622], [0.0027, -5.624, -2.2086], [2.4413, -7.0263, -6.6221], [0.8251, -7.0107, -8.8317], [-0.8311, -6.9997, -4.4171], [1.6417, -8.422, -4.4206], [3.2292, -8.4341, -8.8329], [-1.6181, -5.6345, -8.8318], [1.6271, -5.6332, -4.4191], [0.0018, -8.4325, -11.0422], [0.0046, -8.4385, -15.4624], [0.0013, -5.6206, -11.042], [2.4395, -7.023, -15.4623], [0.831, -7.0178, 0.0036], [-0.8184, -7.0147, -13.25], [1.6449, -8.4304, -13.2527], [3.2389, -8.4246, 0.002], [-1.6116, -5.6557, 0.0093], [1.6142, -5.6367, -13.2514], [-2.4146, -4.2415, -2.2059], [-2.441, -4.2096, -6.6247], [4.8947, -14.0413, -2.2085], [0.0085, -2.8153, -6.6306], [-1.6107, -2.799, -8.8354], [4.006, -15.4298, -4.3965], [-0.7792, -4.2158, -4.4255], [0.8019, -4.2172, -8.8314], [3.25, -14.0794, -8.8264], [-0.8182, -1.4317, -4.4302], [-2.4355, -4.2155, -11.0432], [-2.4538, -4.2182, -15.4621], [4.8662, -14.0579, -11.0422], [-0.0125, -2.8134, -15.4633], [-1.6776, -2.7915, -0.0153], [4.0395, -15.4466, -13.258], [-0.8004, -4.213, -13.255], [0.7752, -4.2178, 0.0002], [3.2482, -14.1167, -0.0204], [-0.8201, -1.4208, -13.2487], [4.869, -8.4313, -2.2099], [4.8649, -8.4353, -6.6141], [-2.3594, -18.2296, -2.2084], [-0.0121, -19.6614, -6.6188], [-1.615, -19.6631, -8.831], [4.0716, -6.9983, -4.4047], [-0.81, -21.0919, -4.4204], [0.7911, -21.0759, -8.8283], [3.2603, -5.6352, -8.8293], [-0.7848, -18.2404, -4.3304], [4.8722, -8.4315, -11.0429], [4.8807, -8.4224, -15.473], [-2.4297, -18.2701, -11.0421], [0.0163, -19.6533, -15.476], [-1.5926, -19.6387, -0.0164], [4.0536, -7.0095, -13.2549], [-0.7891, -21.0744, -13.2586], [0.8079, -21.0791, 0.0035], [3.2788, -5.6253, -0.0121], [-0.8098, -18.2821, -13.2611], [2.4367, -4.2182, -2.2072], [2.45, -4.2125, -6.6113], [-4.8738, -14.0566, -2.2074], [-2.4045, -15.4603, -6.6083], [-4.0378, -15.4473, -8.8255], [1.6312, -2.8017, -4.4112], [-3.1964, -16.861, -4.4005], [-1.6302, -16.8614, -8.8231], [0.8244, -1.4212, -8.8346], [-3.2433, -14.0621, -4.4203], [2.4379, -4.2152, -11.0412], [2.4311, -4.2195, -15.4702], [-4.8653, -14.0602, -11.0428], [-2.4257, -15.4808, -15.4655], [-4.0635, -15.4566, 0.0036], [1.6112, -2.7993, -13.2565], [-3.2287, -16.868, -13.2533], [-1.5814, -16.8606, -0.0861], [0.801, -1.4272, -0.0006], [-3.2491, -14.0779, -13.256], [-0.0036, -0.0021, -2.2085], [0.0008, 0.0007, -6.6278], [-0.0026, -22.4939, -2.2096], [-4.87, -11.2421, -6.6251], [-6.4845, -11.2251, -8.8357], [6.4682, -11.2435, -4.4163], [-5.6643, -12.6502, -4.4158], [-4.0757, -12.6489, -8.8346], [5.685, -9.8555, -8.8278], [-5.6982, -9.8494, -4.4138], [0.002, 0.0013, -11.0421], [0.001, 0.0005, -15.4565], [-0.0016, -22.4844, -11.0414], [-4.8671, -11.2469, -15.4592], [-6.4838, -11.231, -0.0011], [6.4852, -11.226, -13.2496], [-5.6596, -12.6536, -13.2485], [-4.075, -12.6607, -0.0032], [5.6933, -9.8369, -0.0057], [-5.6883, -9.8557, -13.2496], [-0.0145, -14.0383, -6.644], [-0.0186, -14.0435, -15.4327], [2.4365, -15.4605, -11.0423], [-2.4303, -9.8339, -6.6304], [0.0046, -11.2471, -2.2131], [-2.4279, -9.8381, -15.4542], [0.0016, -11.2423, -11.0419], [2.4362, -18.2954, -6.6516], [-2.4342, -7.0228, -2.204], [2.4429, -18.2943, -15.4403], [-2.4316, -7.0277, -11.0426], [2.4315, -9.8417, -6.6287], [4.8569, -11.2485, -2.2057], [2.4354, -9.8418, -15.4561], [4.8693, -11.2416, -11.0422], [-0.0018, -5.6204, -6.6284], [2.442, -7.0238, -2.2085], [-0.0036, -5.6236, -15.4558], [2.4369, -7.0266, -11.0421], [4.8841, -14.0541, -6.6438], [-0.0091, -2.82, -2.2113], [4.8784, -14.0442, -15.4407], [0.0028, -2.8126, -11.0422], [-2.4252, -18.2697, -6.6181], [0.0027, -19.7732, -2.2129], [-2.427, -18.2665, -15.4659], [-0.0013, -19.6784, -11.0426], [-4.8666, -14.0571, -6.6228], [-2.515, -15.4127, -2.2039], [-4.8695, -14.0596, -15.4614], [-2.4352, -15.463, -11.0417], [-0.0033, -22.4883, -6.6228], [-4.872, -11.2467, -2.2085], [0.0005, -22.4871, -15.4614], [-4.8685, -11.2445, -11.0421]]}}}, {"form": 2, "energy, eV": {"r²SCAN": 0.14, "PBEsol": 0.1, "RPBE": 0.15}, "in r²SCAN": {"parts": [{"part": "Al vacancy", "site's multiplicity and symmetry": "6, .2."}, "W vacancy"], "the parts' distances from each other": [2.74], "its vibrations' entropy over form 1's, with thermal expansion, in k": 0.8, "its share of these defects at 300 °C": 0.2}}, {"form": 3, "energy, eV": {"r²SCAN": 0.37, "PBEsol": 0.32, "RPBE": 0.34}, "in r²SCAN": {"parts": [{"part": "Al vacancy", "site's multiplicity and symmetry": "2, 3.2"}, "W vacancy"], "the parts' distances from each other": [2.81]}}, {"form": 4, "energy, eV": {"r²SCAN": 0.97, "PBEsol": 0.88, "RPBE": 0.88}, "in r²SCAN": {"parts": [{"part": "Al vacancy", "site's multiplicity and symmetry": "2, 3.2"}, {"part": "Al vacancy", "site's multiplicity and symmetry": "2, 3.2"}, "Al on W's site"], "the parts' distances from each other, from an antisite's lattice site": [4.87, 2.81, 2.81]}}, {"form": 5, "energy, eV": {"r²SCAN": 2.47, "PBEsol": 2.3, "RPBE": 2.23}, "in r²SCAN": {"parts": ["W vacancy", "W vacancy", {"part": "W on Al's site", "site's multiplicity and symmetry": "2, 3.2"}], "the parts' distances from each other, from an antisite's lattice site": [4.87, 2.81, 2.81]}}], "hops, with energies likewise": [{"hop": 1, "from form": 3, "to form": 4, "moves": ["Al goes 2.85 Å along about ⟨210⟩, from Al's site to W's site"], "saddle, eV": {"r²SCAN": 1.83, "PBEsol": 1.61, "RPBE": 1.57}}, {"hop": 2, "from form": 3, "to form": 5, "moves": ["W goes 2.95 Å along about ⟨120⟩, from W's site to Al's site"], "saddle, eV": {"r²SCAN": 3.89, "PBEsol": 3.65, "RPBE": 3.54}, "r²SCAN Vineyard prefactor from form 1, THz": 250.0}], "directions": {"in the basal plane": {"the hops in one period of r²SCAN's route, each in some orientation and sense": [2, 2, 1, 1], "limiting hop": {"r²SCAN": 2, "PBEsol": 2, "RPBE": 2}, "migration barrier, eV": {"r²SCAN": 3.89, "PBEsol": 3.65, "RPBE": 3.54, "spread": "0.35 eV, or 9% of their mean size"}, "form 1 isn't on this route, whose barrier from its own lowest form is, in eV": {"r²SCAN": 3.52, "PBEsol": 3.33, "RPBE": 3.2}, "activation energy, with its formation, eV": {"r²SCAN": 7.02, "PBEsol": 6.86, "RPBE": 6.32, "spread": "0.70 eV, or 10% of their mean size"}, "r²SCAN migration volume": 4.3, "rates": {"r²SCAN unstable mode, i THz": 2.4, "r²SCAN Vineyard prefactor from form 1, in the fixed cell, THz": 250.0, "prefactor with thermal expansion, as used, THz": 1000.0, "log10 of the passages over one such saddle each way, per second, over the number of defects in the lowest form": {"100 °C": {"r²SCAN": -37.5, "PBEsol": -34.2, "RPBE": -32.8, "spread": 4.7}, "300 °C": {"r²SCAN": -19.2, "PBEsol": -17.1, "RPBE": -16.1, "spread": 3.1}, "400 °C": {"r²SCAN": -14.1, "PBEsol": -12.3, "RPBE": -11.5, "spread": 2.6}}}, "log10 of the defect's own diffusion coefficient at 300 °C, in cm²/s": {"r²SCAN": -34.5, "PBEsol": -32.5, "RPBE": -31.4}, "limiting saddle, in r²SCAN": {"moving atoms": [{"element": "W", "off the straight line": 0.06, "neighbours": {"Al": "2 at 2.54, 1 at 2.58, 1 at 2.60, 1 at 2.79, 1 at 2.80, 2 at 2.99"}, "moment": 0.66}], "structure": {"elements, in order": "Al179W35", "positions": [[-0.0536, -16.8738, -2.2347], [-0.0093, -16.8526, -6.6019], [2.4057, -15.4209, -6.5552], [0.8159, -15.4521, -8.8306], [-0.7533, -15.3219, -4.2976], [1.6498, -16.8148, -4.3807], [3.2142, -16.8516, -8.8182], [-1.6243, -14.0758, -8.8549], [1.5063, -14.007, -4.2471], [-0.0004, -16.8688, -11.0428], [0.0243, -16.8371, -15.4911], [0.0003, -14.0562, -11.0408], [2.422, -15.4723, -15.5042], [0.8729, -15.2896, -0.1983], [-0.813, -15.4554, -13.249], [1.6454, -16.8667, -13.2561], [3.1881, -16.8488, -0.0268], [-1.4608, -13.9825, -0.1337], [1.6199, -14.0793, -13.233], [-2.5873, -12.6921, -2.3011], [-2.4803, -12.6644, -6.6885], [-2.5109, -9.8136, -2.2442], [-0.0028, -11.2301, -6.6093], [-1.6151, -11.2297, -8.8407], [-3.2827, -11.2076, -4.4519], [-0.893, -12.6545, -4.5678], [0.7899, -12.6446, -8.829], [-4.0537, -9.8569, -8.8466], [-0.8614, -9.852, -4.4167], [-2.4368, -12.6493, -11.0568], [-2.4039, -12.6626, -15.5244], [-2.4349, -9.8442, -11.0486], [-0.0026, -11.2403, -15.4766], [-1.4995, -11.2739, -0.1282], [-3.2471, -11.2436, -13.2658], [-0.793, -12.6463, -13.2539], [0.9308, -12.6772, 0.1612], [-4.0263, -9.882, -0.0012], [-0.8178, -9.8606, -13.2529], [-4.8836, -8.4284, -2.2109], [-4.8867, -8.4329, -6.648], [2.4294, -18.3083, -2.2103], [-2.4506, -6.9963, -6.6389], [-4.0601, -7.0044, -8.841], [1.5855, -19.6521, -4.4315], [-3.2556, -8.383, -4.4505], [-1.6545, -8.4277, -8.8378], [0.8086, -18.2829, -8.8302], [-3.3045, -5.5661, -4.3962], [-4.8721, -8.4326, -11.0472], [-4.8614, -8.4448, -15.4549], [2.4339, -18.2659, -11.0413], [-2.4129, -7.047, -15.4577], [-4.0194, -7.0311, 0.007], [1.6206, -19.6618, -13.2509], [-3.2207, -8.4441, -13.2544], [-1.5961, -8.5175, -0.0307], [0.8596, -18.2237, -0.0316], [-3.2468, -5.6474, -13.2519], [2.5861, -12.7243, -2.0713], [2.3932, -12.6645, -6.5567], [2.4999, -9.8344, -2.1768], [4.8444, -11.2717, -6.6194], [3.2441, -11.2493, -8.8141], [1.4851, -11.2617, -4.2861], [4.0457, -12.7043, -4.3937], [5.6521, -12.6543, -8.8382], [0.8138, -9.8559, -8.8312], [4.0133, -9.8996, -4.4151], [2.434, -12.6522, -11.0247], [2.4913, -12.6725, -15.3814], [2.4338, -9.8458, -11.0356], [4.8902, -11.2397, -15.4312], [3.3001, -11.1933, 0.0433], [1.6118, -11.2349, -13.244], [4.0957, -12.6529, -13.2162], [5.6974, -12.6394, 0.0372], [0.857, -9.8835, -0.0185], [4.0516, -9.8525, -13.2406], [0.001, -8.3599, -2.2143], [-0.0207, -8.423, -6.6343], [0.0065, -5.6165, -2.2089], [2.4142, -7.042, -6.6192], [0.8145, -7.0125, -8.8343], [-0.8551, -6.964, -4.44], [1.5957, -8.4993, -4.3933], [3.2177, -8.4439, -8.8282], [-1.6263, -5.6285, -8.8358], [1.6133, -5.6529, -4.4239], [-0.002, -8.4383, -11.0406], [0.0135, -8.4365, -15.4512], [-0.0018, -5.6241, -11.043], [2.4447, -7.0105, -15.4456], [0.8483, -6.9945, 0.0237], [-0.8154, -7.0159, -13.2494], [1.6497, -8.4344, -13.2457], [3.2524, -8.3965, 0.0307], [-1.5922, -5.6873, 0.0143], [1.6189, -5.6336, -13.2487], [-2.397, -4.2469, -2.1952], [-2.4618, -4.1882, -6.6237], [4.9448, -14.0543, -2.1844], [-0.0074, -2.8159, -6.6369], [-1.6231, -2.8015, -8.8386], [3.972, -15.3788, -4.3779], [-0.7951, -4.2057, -4.4324], [0.7945, -4.2166, -8.835], [3.2337, -14.069, -8.8115], [-0.8258, -1.4302, -4.4362], [-2.4418, -4.2228, -11.0428], [-2.4415, -4.2252, -15.4536], [4.8642, -14.0644, -11.0312], [0.0098, -2.8156, -15.4549], [-1.6239, -2.8173, 0.0097], [4.0466, -15.4527, -13.2476], [-0.7969, -4.2121, -13.2539], [0.8044, -4.2113, 0.0062], [3.3608, -14.1276, 0.0763], [-0.8054, -1.4264, -13.2336], [4.8738, -8.4292, -2.2086], [4.8519, -8.4528, -6.6252], [-2.4432, -18.267, -2.2107], [-0.0197, -19.6839, -6.6338], [-1.6257, -19.6651, -8.8354], [4.0221, -7.0399, -4.4165], [-0.8202, -21.0962, -4.4201], [0.779, -21.0865, -8.8404], [3.2461, -5.6488, -8.83], [-0.8436, -18.3133, -4.4285], [4.869, -8.4335, -11.0389], [4.8872, -8.4235, -15.4472], [-2.4348, -18.2687, -11.0464], [0.0143, -19.6631, -15.4684], [-1.5937, -19.6265, -0.0046], [4.0577, -7.0027, -13.2492], [-0.7814, -21.0789, -13.2531], [0.8078, -21.0639, 0.0009], [3.2579, -5.6126, -0.0003], [-0.8083, -18.2796, -13.2637], [2.4411, -4.2119, -2.2132], [2.4352, -4.2237, -6.6257], [-4.8987, -14.0805, -2.2199], [-2.4254, -15.4757, -6.6262], [-4.0493, -15.4538, -8.8383], [1.5995, -2.8202, -4.4331], [-3.2117, -16.8711, -4.4161], [-1.6403, -16.8675, -8.8316], [0.8113, -1.4264, -8.8438], [-3.3014, -14.1089, -4.4681], [2.44, -4.223, -11.0429], [2.4489, -4.2011, -15.4642], [-4.8661, -14.0644, -11.0491], [-2.41, -15.4322, -15.4807], [-4.0102, -15.4192, -0.0059], [1.6225, -2.8021, -13.249], [-3.2206, -16.8558, -13.2651], [-1.6293, -16.813, -0.0136], [0.8251, -1.4289, 0.0056], [-3.2359, -14.0675, -13.2662], [0.0037, 0.0028, -2.2074], [-0.0128, -0.0058, -6.6391], [-0.0031, -22.4911, -2.2088], [-4.8908, -11.2479, -6.6421], [-6.4963, -11.2287, -8.8436], [6.4651, -11.2473, -4.4147], [-5.6791, -12.662, -4.4275], [-4.0946, -12.6524, -8.8586], [5.6787, -9.8655, -8.8287], [-5.7049, -9.8512, -4.4216], [-0.0002, -0.0035, -11.0404], [0.0243, -0.0072, -15.4388], [-0.0039, -22.4862, -11.0436], [-4.853, -11.2618, -15.4618], [-6.4742, -11.2295, -0.0011], [6.4943, -11.2297, -13.2407], [-5.6493, -12.656, -13.2434], [-4.0672, -12.6675, -0.0047], [5.7018, -9.8327, 0.0028], [-5.6863, -9.8616, -13.2532], [-0.0369, -14.0668, -6.678], [0.0099, -14.0718, -15.4086], [2.4368, -15.4632, -11.0377], [-2.4558, -9.8259, -6.6459], [0.0067, -12.8203, -2.1967], [-2.428, -9.8507, -15.4657], [-0.0002, -11.244, -11.0418], [2.4183, -18.274, -6.6294], [-2.4236, -7.0309, -2.2146], [2.4485, -18.2865, -15.4566], [-2.4342, -7.0311, -11.0442], [2.4202, -9.8529, -6.6194], [4.8843, -11.2465, -2.1947], [2.446, -9.835, -15.4429], [4.871, -11.2414, -11.0343], [-0.0106, -5.614, -6.6352], [2.4276, -7.033, -2.2014], [0.0051, -5.6199, -15.4498], [2.4333, -7.0315, -11.0419], [4.8817, -14.0589, -6.6478], [-0.0052, -2.8245, -2.2115], [4.9138, -14.0535, -15.4103], [0.0007, -2.8198, -11.0416], [-2.4445, -18.2799, -6.6235], [-0.0095, -19.679, -2.2143], [-2.4225, -18.2583, -15.4708], [-0.004, -19.6772, -11.044], [-4.8901, -14.0655, -6.6454], [-2.4319, -15.4451, -2.2244], [-4.8639, -14.0628, -15.4521], [-2.4379, -15.4656, -11.0482], [-0.0156, -22.501, -6.6196], [-4.8901, -11.2461, -2.2165], [0.0077, -22.4958, -15.4667], [-4.8742, -11.2429, -11.0494]]}}}, "along c": "The search found no route that advances without end."}, "for reference, copper's vacancy, calculated alike": {"migration barrier, eV": {"r²SCAN": 0.81, "PBEsol": 0.82, "RPBE": 0.69}, "activation energy, with its formation, eV": {"r²SCAN": 1.96, "PBEsol": 2.07, "RPBE": 1.68}}, "doubts": ["Some of these results are doubtful; see the notes after them."], "notes_on_the_results": {"doubts": ["The potential's search left paths untried or unsettled that might be lower.", "The search found other magnetic states, lower by up to 0.07 eV in r²SCAN and 0.02 eV in RPBE. Their energies are used, but their structures weren't relaxed again. r²SCAN tends to overstate metals' magnetism."]}, "run_times": ["r²SCAN relaxation of the crystal, and its stresses in each functional, in our DFT code (12 atoms): 57 s on 16 vCPUs (AMD EPYC).", "r²SCAN relaxation in our DFT code (216 atoms): 7 s on one H200.", "r²SCAN single point, with a search for lower electronic states, in our DFT code (216 atoms): 23 s on one H200.", "PBEsol single point, with a search for lower electronic states, in our DFT code (216 atoms): 15 s on one H200.", "RPBE single point, with a search for lower electronic states, in our DFT code (216 atoms): 14 s on one H200.", "r²SCAN vibrations in our DFT code, 2 runs (216 atoms): 16 s each on one H200.", "search for forms and paths on a learned potential (214 atoms): 16,000 s on 16 vCPUs (AMD EPYC).", "r²SCAN single points on proposed structures in our DFT code, 3 runs (214 atoms): 14 to 22 s each on one H100.", "r²SCAN relaxation in our DFT code, 6 runs (214 atoms): 9 to 14 s each on one H100.", "r²SCAN climbing-image elastic band in our DFT code, 4 runs (214 atoms): 24 to 70 s each on one H100.", "r²SCAN single point, with a search for lower electronic states, in our DFT code, 7 runs (214 atoms): 26 to 37 s each on one H100.", "PBEsol single point, with a search for lower electronic states, in our DFT code, 7 runs (214 atoms): 14 to 22 s each on one H100.", "RPBE single point, with a search for lower electronic states, in our DFT code, 7 runs (214 atoms): 14 to 28 s each on one H100.", "r²SCAN vibrations, for some of the atoms, in our DFT code, 17 runs (214 atoms): 120 to 149 s each on one H100.", "r²SCAN vibrations, for some of the atoms, in our DFT code, 5 runs (214 atoms): 3,643 to 10,527 s each on 16 vCPUs (AMD EPYC, AMD EPYC 9755, Intel Xeon).", "search for forms and paths on a learned potential (214 atoms): 8,751 s on 32 vCPUs (Intel Xeon)."]}